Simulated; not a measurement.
{"series": "The slip by [0 0 0 1] on (1 1 -2 0) in AlB2-type crystals", "what_changes": "the crystal", "about": "These values are gathered from the members' own records, and the series may have further members that aren't given here. A pair of members is compared in the methods that have both. The methods disagree on it if two put it in opposite orders, each by more than any stated margin, and it's otherwise too close to tell if one is within that margin. Signs are counted likewise. A percentage is null where the mean size is within the margin. Agreement between methods doesn't show that they're right.", "quantities": [{"quantity": "the highest energy on the straight path, in mJ/m²", "methods_and_checks": ["r²SCAN relaxed a member in the DFT code, with plane waves and PAW, and any other functional is a single point on that structure, scaled to its own volume but for HSE06 and TASK. The energy of slip hasn't been checked against measurements."], "members": [{"member": "TiB2", "r2SCAN": 4606.0, "PBEsol": 4799.0, "RPBE": 4314.0, "LDA": 4978.0}, {"member": "ZrB2", "r2SCAN": 3364.0, "PBEsol": 3644.0, "RPBE": 3210.0, "LDA": 3734.0}, {"member": "HfB2", "r2SCAN": 3542.0, "PBEsol": 3761.0, "RPBE": 3275.0, "LDA": 3902.0}], "agreement": {"margin": 5.0, "all methods": {"on_each_member's_sign": {"agree": 3, "disagree": 0}, "on_each_pair's_order": {"agree": 3, "disagree": 0}}, "PBEsol against r2SCAN": {"on_each_member's_sign": {"agree": 3, "disagree": 0}, "on_each_pair's_order": {"agree": 3, "disagree": 0}, "mean_difference": 231.0, "mean_absolute_difference_as_percent_of_the_mean_size": 6.0, "mean_absolute_difference_in_changes_between_members_as_percent_of_their_mean_size": 7.0}, "RPBE against r2SCAN": {"on_each_member's_sign": {"agree": 3, "disagree": 0}, "on_each_pair's_order": {"agree": 3, "disagree": 0}, "mean_difference": -238.0, "mean_absolute_difference_as_percent_of_the_mean_size": 6.2, "mean_absolute_difference_in_changes_between_members_as_percent_of_their_mean_size": 11.1}, "LDA against r2SCAN": {"on_each_member's_sign": {"agree": 3, "disagree": 0}, "on_each_pair's_order": {"agree": 3, "disagree": 0}, "mean_difference": 367.0, "mean_absolute_difference_as_percent_of_the_mean_size": 9.6, "mean_absolute_difference_in_changes_between_members_as_percent_of_their_mean_size": 1.0}}}, {"quantity": "the highest energy on the path that relaxes sideways, in mJ/m²", "methods_and_checks": ["r²SCAN relaxed a member in the DFT code, with plane waves and PAW, and any other functional is a single point on that structure, scaled to its own volume but for HSE06 and TASK. The energy of slip hasn't been checked against measurements."], "members": [{"member": "TiB2", "r2SCAN": 4496.0, "PBEsol": 4670.0, "RPBE": 4221.0, "LDA": 4848.0}, {"member": "ZrB2", "r2SCAN": 3279.0, "PBEsol": 3576.0, "RPBE": 3133.0, "LDA": 3661.0}, {"member": "HfB2", "r2SCAN": 3468.0, "PBEsol": 3701.0, "RPBE": 3205.0, "LDA": 3840.0}], "agreement": {"margin": 5.0, "all methods": {"on_each_member's_sign": {"agree": 3, "disagree": 0}, "on_each_pair's_order": {"agree": 3, "disagree": 0}}, "PBEsol against r2SCAN": {"on_each_member's_sign": {"agree": 3, "disagree": 0}, "on_each_pair's_order": {"agree": 3, "disagree": 0}, "mean_difference": 235.0, "mean_absolute_difference_as_percent_of_the_mean_size": 6.3, "mean_absolute_difference_in_changes_between_members_as_percent_of_their_mean_size": 10.1}, "RPBE against r2SCAN": {"on_each_member's_sign": {"agree": 3, "disagree": 0}, "on_each_pair's_order": {"agree": 3, "disagree": 0}, "mean_difference": -228.0, "mean_absolute_difference_as_percent_of_the_mean_size": 6.1, "mean_absolute_difference_in_changes_between_members_as_percent_of_their_mean_size": 10.6}, "LDA against r2SCAN": {"on_each_member's_sign": {"agree": 3, "disagree": 0}, "on_each_pair's_order": {"agree": 3, "disagree": 0}, "mean_difference": 369.0, "mean_absolute_difference_as_percent_of_the_mean_size": 9.8, "mean_absolute_difference_in_changes_between_members_as_percent_of_their_mean_size": 2.5}}}]}